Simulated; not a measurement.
{"series": "Pairs of an interstitial F with a defect on a site of Si in SiGe ordered as zinc blende, at the charge 0", "what_changes": "the partner", "about": "These values are gathered from the members' own records, and the series may have further members that aren't given here. A pair of members is compared in the methods that have both. The methods disagree on it if two put it in opposite orders, each by more than any stated margin, and it's otherwise too close to tell if one is within that margin. Signs are counted likewise. A percentage is null where the mean size is within the margin. Agreement between methods doesn't show that they're right.", "quantities": [{"quantity": "the relaxation volume, in Å³", "methods_and_checks": ["Plane-wave PAW DFT, from supercells' stresses, with each method on its own lattice. Against measurements, and as a share of their mean size, HSE06 missed the volumes of 12 dopants in Si, Ge, GaAs and diamond by 20% on average, the pressure shifts of 16 levels in Si, Ge, GaAs and InP by 19%, and the traceless dipoles of 6 defects in Si and diamond by 26%, with every clear sign right. Most of those levels' shifts are largely the band's own. No other host was checked, and so no oxide or nitride."], "members": [{"member": "P on a site of Si", "HSE06": 4.4, "DD-r²SCAN": 4.8, "r²SCAN": 5.0}, {"member": "Sb on a site of Si", "HSE06": 18.4, "DD-r²SCAN": 18.7, "r²SCAN": 19.1}], "agreement": {"margin": 0.7, "all methods": {"on_each_member's_sign": {"agree": 2, "disagree": 0}, "on_each_pair's_order": {"agree": 1, "disagree": 0}}, "DD-r²SCAN against HSE06": {"on_each_member's_sign": {"agree": 2, "disagree": 0}, "on_each_pair's_order": {"agree": 1, "disagree": 0}, "mean_difference": 0.35, "mean_absolute_difference_as_percent_of_the_mean_size": 3.1, "mean_absolute_difference_in_changes_between_members_as_percent_of_their_mean_size": 0.7}, "r²SCAN against HSE06": {"on_each_member's_sign": {"agree": 2, "disagree": 0}, "on_each_pair's_order": {"agree": 1, "disagree": 0}, "mean_difference": 0.65, "mean_absolute_difference_as_percent_of_the_mean_size": 5.7, "mean_absolute_difference_in_changes_between_members_as_percent_of_their_mean_size": 0.7}}}]}